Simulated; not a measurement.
{"formula": "Ag3PS3", "space_group": "C2/c", "property": "orbital make-up of the electronic states", "method": {"name": "r²SCAN, with Löwdin's projections of the states", "program": "our DFT code", "known_error": "In our tests on 61 crystals, our DFT code and VASP agreed within 0.05 eV on a centre and 1 point on a share nine times in ten, but another choice of orbitals often changes a share by 10 to 60% of itself, and typically moves a centre by 0.1 eV, or by 0.3 for an early metal's d and 0.7 for a metal's p."}, "notes": ["Our DFT code projects the states on free atoms' orbitals, made orthogonal by Löwdin's method, and our own script averages over energy, so counts and shares are approximate.", "A shell's centre is the mean energy of the middle 80% of its filled states, over all its element's atoms, and its marks are the means around their 10% and 90% points. Its count includes its share of the bonds, so a formally empty shell has one too.", "Energies are from the valence-band top, and states are counted down to −12 eV, or −17 for P 3p and S 3p. A shell may have gaps between its marks, so its centre is a mean and needn't be a level. Weight in a distant band can pull a mark far out, and the centre too.", "The shares of the highest filled and the lowest empty state are means over any states that are degenerate with them. Those within 0.3 eV can differ, since a flatter band nearby can outweigh that state.", "The remaining notes are on the crystal's structure and ground state.", "r²SCAN puts Cu's and Ag's filled d levels too high, so such a compound's gap is typically 0.6 to 1.1 eV too narrow, and can close."], "caution": "Some of these results are doubtful; see the notes after them.", "values": {"filled_shells": {"Ag 4d": {"electrons_per_atom": 9.8, "centre_eV": -3.5, "lower_mark_eV": -4.8, "upper_mark_eV": -2.0}, "P 3p": {"electrons_per_atom": 3.0, "centre_eV": null, "lower_mark_eV": null, "upper_mark_eV": -1.4}, "S 3p": {"electrons_per_atom": 4.7, "centre_eV": -3.34, "lower_mark_eV": -6.4, "upper_mark_eV": -0.6}}, "shares_within_0.3_eV_of_the_valence_band_top_percent": {"S 3p": 60, "Ag 4d": 24, "P 3p": 7, "the rest": 9}, "shares_within_0.3_eV_of_the_conduction_band_bottom_percent": {"S 3p": 25, "P 3p": 5, "Ag 4d": 4, "the rest": 66}, "shares_of_the_highest_filled_state_percent": {"S 3p": 60, "Ag 4d": 26, "P 3p": 5, "the rest": 8}, "shares_of_the_lowest_empty_state_percent": {"S 3p": 23, "P 3p": 6, "Ag 4d": 5, "the rest": 65}}, "structure": {"cell": {"a": 12.092, "b": 6.002, "c": 17.378, "beta": 109.82}, "sites": [["Ag", "8f", 0.0379, 0.0801, 0.4336], ["Ag", "8f", 0.1181, 0.4177, 0.9329], ["Ag", "8f", 0.1685, -0.004, 0.2124], ["P", "8f", 0.1765, 0.4951, 0.5791], ["S", "8f", 0.0815, 0.418, 0.1556], ["S", "8f", 0.1522, 0.0898, 0.8478], ["S", "8f", 0.1806, 0.14, 0.5807]], "relaxed_in": "r²SCAN", "starting_structure": "a guess, made by putting other elements into another crystal's structure, and relaxing or resizing it with learned potentials"}, "ground_state": {"method": "r²SCAN", "program": "our DFT code", "energy_above_hull_meV_per_atom": 31, "magnetic_order": "none"}, "notes_on_the_results": {"notes": ["Part of P 3p lies far down, among the s bands, which pull its lower mark down to −13.5 eV, and can pull its centre too, which comes out at −5.92 eV, so neither is given as a value.", "The rest of the states lies in shells that aren't named, such as most elements' outer s, or in no orbital, as between the atoms. At the conduction-band bottom it is so large that the named shells are a poor description. Most metals' empty p shells aren't projected on, so their neighbours' counts and shares take in part of that weight.", "The remaining notes are on the crystal's structure and ground state.", "Learned potentials relaxed some other structures of this formula and put them higher, and DFT didn't calculate them, so one may still be lower."]}, "run_times": {"this_property": ["Our DFT code, r²SCAN single point with density of states (28 atoms, 5×5×5 k-mesh, 11×11×11 k-mesh for the density of states): 4.5 min on 16 vCPUs (AMD EPYC)."]}}